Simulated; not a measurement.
{"formula": "Ba3Al2O5Cl2", "space_group": "I2_13", "property": "effective masses", "method": {"name": "r²SCAN without spin–orbit coupling or phonons, as the bare bands' conductivity masses, averaged over each edge's carriers at 300 K", "program": "The DFT code and BoltzTraP2 26.3.1", "known_error": "We have no test on bands as narrow as its holes', whose masses depend strongly on the functional, and whose real carriers often hop as small polarons, while in our tests the electrons' masses of 12 semiconductors were 8% off HSE06's."}, "notes": ["The distance to the next band is the least at one k-point, among the states within 0.1 eV of the edge.", "The remaining notes are on the crystal's structure and ground state.", "The gap in r²SCAN is typically 20 to 30% too narrow, by our tests."], "structure": {"cell": {"a": 9.748}, "sites": [["Ba", "12b", 0.4062, 0, 0.25], ["Al", "8a", 0.0952, 0.0952, 0.0952], ["O", "8a", 0.4928, 0.4928, 0.4928], ["O", "12b", 0.1282, 0, 0.25], ["Cl", "8a", 0.3079, 0.3079, 0.3079]], "relaxed_in": "r²SCAN", "starting_structure": "a guess, made by putting other elements into another crystal's structure, and relaxing or resizing it with learned potentials"}, "values": {"electron_mass_mₑ": 0.41, "electron_density_of_states_mass_mₑ": 0.41, "effective_density_of_conduction_states_at_300_K_per_cm3": 6.5e+18, "conduction_bottom_at": "Γ", "distance_to_the_next_conduction_band_eV": 0.33, "hole_mass_mₑ": 18, "hole_density_of_states_mass_mₑ": 25, "effective_density_of_valence_states_at_300_K_per_cm3": 3.2e+21, "valence_top_at": "N", "distance_to_the_next_valence_band_eV": 0.0}, "ground_state": {"method": "r²SCAN", "program": "dft", "energy_above_hull_meV_per_atom": 0, "magnetic_order": "none"}, "notes_on_the_results": {"notes": ["The valence band comes within 0.02 eV of its top at Γ too."]}, "run_times": {"this_property": ["r²SCAN single point with band energies, 3 runs (24 atoms, 3×3×3 k-mesh): from 20 s (bands at 1 k-point) to 36 s (bands at 15 k-points) on 4 vCPUs (Intel Xeon), summing to 88 s.", "r²SCAN single point with band energies, 4 runs (24 atoms, 3×3×3 k-mesh): from 34 s (bands at 42 k-points) to 2.7 min (bands at 320 k-points) on 16 vCPUs (Intel Xeon), summing to 5.3 min.", "BoltzTraP2, band interpolation and Boltzmann transport (24 atoms, 11 bands, 118 irreducible k-points): 6 s on 4 vCPUs (Intel Xeon).", "Together these used 91 vCPU-minutes."]}}